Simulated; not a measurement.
{"formula": "SrReH9", "space_group": "P6_3/mmc", "property": "band gap", "method": {"name": "HSE06, without phonons or spin–orbit coupling, but for the values that name the coupling", "program": "dft", "known_error": "In our tests on crystals other than halides to which it gave 4 to 6 eV, HSE06 missed 14 measured band gaps by 0.4 eV on average, nearly always too narrow, and 28 edges of absorption by as much, either way."}, "notes": ["The change that spin–orbit coupling makes to the gap is from HSE06 made self-consistent with it."], "values": {"band_gap_eV": 4.86, "gap_type": "direct", "valence_top_at": "Γ", "conduction_bottom_at": "Γ", "least_direct_gap_eV": 4.86, "band_gap_with_spin_orbit_eV": 4.57, "least_direct_gap_with_spin_orbit_eV": 4.57}, "structure": {"cell": {"a": 5.006, "c": 9.219}, "sites": [["Sr", "2a", 0, 0, 0], ["Re", "2c", "1/3", "2/3", 0.25], ["H", "6h", 0.1426, 0.2852, 0.25], ["H", "12k", 0.4724, 0.9448, 0.1203]], "relaxed_in": "r²SCAN", "starting_structure": "a guess, made by putting other elements into another crystal's structure, and relaxing or resizing it with learned potentials"}, "ground_state": {"method": "r²SCAN", "program": "dft", "energy_above_hull_meV_per_atom": 0, "band_gap_eV": 4.15, "band_gap_with_spin_orbit_eV": 3.88, "magnetic_order": "none"}, "run_times": {"this_property": ["HSE06 single point with band energies (22 atoms, 32 k-points, bands at 1 k-point): 12 s on 16 vCPUs (Intel Xeon).", "HSE06 single point (22 atoms, 32 k-points): 10 s on 16 vCPUs (Intel Xeon).", "HSE06+SOC single point (22 atoms, 32 k-points): 68 s on 16 vCPUs (Intel Xeon).", "Together these used 24 vCPU-minutes."]}}